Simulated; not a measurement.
{"material": "Pnma BaCu₂S₂(001) on P-4m2 InGaAs₂(100) [zincblende (110)]", "family": "junctions of semiconductors and insulators", "design": {"substrate": "InGaAs2", "film": "BaCu2S2", "fit": 1}, "method": "One abrupt interface between two stoichiometric slabs in vacuum, at 0 K, with the film strained to the substrate. Indices are on the axes of each space group's standard setting. Each crystal was relaxed beforehand in r²SCAN+rVV10 in VASP. The learned potential PET-MAD ranked its faces and endings, and with D3 chose the arrangement, and but for magnetic metals and some other magnets set the film's thinning and inner displacements and each slab's far face, which DFT holds as they are. r²SCAN+rVV10 in our DFT code (PAW, 480 eV, dipole correction) relaxed up to 6 Å on each side of the interface, and the same atoms of each slab alone, for up to three pairs of endings. The values are those of the pair with the highest work of separation less the cost of its two cuts, which is the potential's less what the bare slabs gain in DFT. Band edges are those of the unstrained bulk crystals in HSE06, plus any spin–orbit shift from r²SCAN in VASP, lined up by the atoms' potentials in each slab's middle, and followed to the interface along any field there.", "check_against_measurements": {"summary": "The valence offsets were compared with published measurements on 103 pairs, whatever face was measured, and the conduction offsets on 40, many of them derived from measured gaps. They were 0.91 and 0.93 eV off (root mean square). Half of the valence offsets were within 0.38 eV, but 19 missed by over 1 eV, and the worst by 3.9 eV. Sorted afterwards, those with a face that is said to be made neutral by a partly filled plane, or with a warning of a field, did no better than predicting no change, and those with a gap of over 6 eV were about 1.2 eV off. The work and the dipole are unchecked. About a fifth of the library was added after this comparison: most of its magnets, ordered alloys and semimetals, every crystal of over 24 atoms, and those with Pr, Nd or a noble gas.", "properties": {"valence offset": {"bar": "missed, with a mean error in a change of 0.92 eV, against a bar of 0.35 and 1.76 for predicting no change", "least_change_taken_as_resolved": "0.95 eV"}, "conduction offset": {"bar": "missed, with a mean error in a change of 0.70 eV, against a bar of 0.35 and 1.42 for predicting no change", "least_change_taken_as_resolved": "0.95 eV"}}}, "warnings": ["Under this face, InGaAs₂'s ordered cell has planes with unlike shares of In and Ga, where a random alloy's are alike. So its bare levels and the values belong to this ordering and ending, and needn't be the alloy's.", "InGaAs₂ is a small ordered cell, which stands for a crystal whose mixed atoms are usually disordered. Its gap and band edges may differ from a random one's by a few tenths of an eV.", "Nothing tests how far the two crystals would react in time, or whether this interface could be grown. Other faces, endings or oxygen contents can give very different values."], "caution": "Some of these results are doubtful; see the notes after them.", "substrate": {"formula": "InGaAs2", "space_group": "P-4m2", "lattice_lengths_A": [4.129, 4.129, 5.929], "face": "(100)", "cells_in_the_ending": 1, "outer_planes_before_relaxing": "InAs, GaAs at 2.1 Å", "on_the_relaxed_bare_face": "each element's outermost atom lies at a depth of 0.0 Å for As, 0.6 Å for In and 2.2 Å for Ga", "hse06_gap_eV": 0.56, "r2scan_rvv10_gap_without_spin_orbit_coupling_eV": 0.33, "spin_orbit_coupling_included": true, "bare_ionisation_energy_eV": 4.96, "bare_electron_affinity_eV": 4.4}, "film": {"formula": "BaCu2S2", "space_group": "Pnma", "lattice_lengths_A": [9.189, 4.003, 10.32], "face": "(001)", "cells_in_the_ending": 1, "outer_planes_before_relaxing": "Cu, CuS at 0.7 Å, CuS at 1.6 Å, Cu at 2.3 Å", "on_the_relaxed_bare_face": "each element's outermost atom lies at a depth of 0.0 Å for Cu, 0.1 Å for S and 3.1 Å for Ba", "note": "The lattice lengths are the unstrained crystal's, and the bare levels the strained film's.", "hse06_gap_eV": 2.03, "r2scan_rvv10_gap_without_spin_orbit_coupling_eV": 1.29, "spin_orbit_coupling_included": true, "bare_ionisation_energy_eV": 5.32, "bare_electron_affinity_eV": 3.29}, "fit": "2 cells of BaCu₂S₂(001) on 3 of InGaAs₂(100), with [010] along [010], in 73.4 Å² and 172 atoms; the film is strained by +3.1% and −3.2% in the plane and +0.6% along its normal", "values": {"valence_offset_eV": -0.27, "conduction_offset_eV": 1.2, "work_of_separation_J_per_m2": 0.97, "shortest_distance_across_A": 2.32, "interface_dipole_eV": 0.09, "alignment": "straddling (type I), with the lower conduction edge in InGaAs₂ and the higher valence edge in InGaAs₂"}, "standard_errors": {"valence_offset_eV": 0.2, "conduction_offset_eV": 0.2, "interface_dipole_eV": 0.2}, "definitions": {"valence_offset_eV": "The film's valence edge less the substrate's.", "conduction_offset_eV": "The film's conduction edge less the substrate's.", "work_of_separation_J_per_m2": "The energy to part the interface into two relaxed slabs, with the film still strained.", "shortest_distance_across_A": "The shortest distance between an atom of the substrate and one of the film.", "interface_dipole_eV": "How far joining raises the film's levels against the substrate's, from where a common vacuum level puts them.", "standard_errors": "Rough allowances for tied endings, a field in a slab, charge in r²SCAN's bands or a semimetal's gap on the k-mesh. They aren't statistical, and leave out the method's own error."}, "search": ["the learned potential PET-MAD, with D3's dispersion, relaxed 96 placings of 6 pairs of endings, and has a work of separation of 0.97 J/m² for this one", "InGaAs₂ ends, before relaxing and in one cell of its face, in InAs, GaAs at 2.1 Å", "BaCu₂S₂ ends, before relaxing and in one cell of its face, in Cu, CuS at 0.7 Å, CuS at 1.6 Å, Cu at 2.3 Å", "InGaAs₂'s indices are on its ordered cell's axes, and its (100) is the (110) face of its parent zincblende"], "other_endings": ["in the same DFT with InGaAs₂ ending in GaAs, InAs at 2.1 Å, which ranks 0.26 J/m² behind: valence offset −0.11 eV, conduction offset +1.36 eV, dipole +0.02 eV and work of separation 0.70 J/m², with a bare ionisation energy of 5.18 eV for InGaAs₂ and Cu–As nearest across (its joined cell's furthest atom, of Cu, moved 0.95 Å; less sure, for charge in r²SCAN's own bands, states deep in a bare slab's gap, a rearranged bare slab and the start of a reaction or of mixing)", "in the same DFT with BaCu₂S₂ ending in BaS, Cu at 0.7 Å, CuS at 1.4 Å, CuS at 2.3 Å, which ranks 0.36 J/m² behind: valence offset +0.41 eV, conduction offset +1.89 eV, dipole −0.95 eV and work of separation 0.61 J/m², with a bare ionisation energy of 3.59 eV for BaCu₂S₂ and Cu–As nearest across (its joined cell's furthest atom, of Cu, moved 1.33 Å; less sure, for a field in a slab, charge in r²SCAN's own bands, a rearranged joined cell and a rearranged bare slab)"], "bonding": "shortest distance across 2.32 Å (Cu–As, the film's atom first); contacts within 1.17 times their covalent radii and 0.7 Å of both atoms' shortest: Cu–As 6.8 per nm² at 2.32–2.84 Å, Cu–In 4.1 per nm² at 2.56–2.70 Å, S–In 2.7 per nm² at 2.64–2.65 Å", "structure": {"cell_A": [[4.129, 0.0, 0.0], [0.0, 17.787, 0.0], [0.0, 0.0, 64.0]], "symbols": "Ga As In As Ga As In As Ga As In As Ga As In As Ga As In As Ga As In As Ga As In As Ga As In As Ga As In As Ga As In As Ga As In As Ga As In As Ga As In As Ga As In As Ga As In As Ga As In As Ga As In As Ga As In As S Ba Ba S Cu Cu S S Cu Cu S Ba Ba S Cu Cu S S Cu Cu S Ba Ba S Cu Cu S S Cu Cu S Ba Ba S Cu Cu S S Cu Cu S Ba Ba S Cu Cu S S Cu Cu S Ba Ba S Cu Cu S S Cu Cu S Ba Ba S Cu Cu S S Cu Cu S Ba Ba S Cu Cu S S Cu Cu S Ba Ba S Cu Cu S S Cu Cu S Ba Ba S Cu Cu S S Cu Cu", "substrate_atoms": 72, "positions_from_the_learned_potential_A": [[2.06, 2.57, 7.99], [4.12, 1.47, 7.23], [0.0, 0.03, 9.46], [2.06, 4.35, 9.65], [2.07, 2.94, 11.7], [0.0, 1.56, 11.63], [0.0, 0.0, 13.73], [2.06, 4.33, 13.73], [2.06, 2.96, 15.8], [0.0, 1.6, 15.8], [0.0, 0.0, 17.86], [2.06, 4.33, 17.86], [2.06, 2.96, 19.92], [0.0, 1.6, 19.92], [0.0, 0.0, 21.99], [2.06, 4.33, 21.99], [2.06, 2.96, 24.05], [0.0, 1.6, 24.05], [0.02, 0.14, 26.26], [2.11, 4.27, 26.09], [2.17, 3.21, 28.32], [0.09, 1.79, 28.45], [0.01, 17.73, 30.34], [2.62, 5.39, 29.65], [2.06, 8.5, 7.99], [4.12, 7.4, 7.23], [0.0, 5.96, 9.46], [2.06, 10.27, 9.65], [2.07, 8.87, 11.7], [0.0, 7.49, 11.63], [0.0, 5.93, 13.73], [2.06, 10.26, 13.73], [2.06, 8.89, 15.8], [0.0, 7.53, 15.8], [0.0, 5.93, 17.86], [2.06, 10.26, 17.86], [2.06, 8.89, 19.92], [0.0, 7.53, 19.92], [0.0, 5.93, 21.99], [2.06, 10.26, 21.99], [2.06, 8.89, 24.05], [0.0, 7.53, 24.05], [0.05, 5.82, 26.02], [2.01, 10.29, 26.03], [2.05, 8.74, 27.87], [3.97, 7.27, 28.2], [0.74, 7.51, 30.81], [1.98, 9.87, 29.98], [2.06, 14.43, 7.99], [4.12, 13.33, 7.23], [0.0, 11.89, 9.46], [2.06, 16.2, 9.65], [2.07, 14.8, 11.7], [0.0, 13.42, 11.63], [0.0, 11.86, 13.73], [2.06, 16.19, 13.73], [2.06, 14.82, 15.8], [0.0, 13.46, 15.8], [0.0, 11.86, 17.86], [2.06, 16.19, 17.86], [2.06, 14.82, 19.92], [0.0, 13.46, 19.92], [0.0, 11.86, 21.99], [2.06, 16.19, 21.99], [2.06, 14.82, 24.05], [0.0, 13.46, 24.05], [4.08, 11.91, 26.15], [2.07, 16.26, 26.16], [2.01, 14.91, 28.22], [4.06, 13.51, 28.23], [0.09, 11.65, 30.03], [2.07, 16.15, 30.33], [1.81, 1.99, 56.77], [3.88, 8.65, 56.65], [3.88, 3.92, 55.35], [1.81, 6.48, 55.24], [1.81, 10.32, 54.56], [3.88, 7.06, 53.88], [3.88, 9.4, 53.81], [1.81, 3.31, 53.01], [1.82, 5.66, 53.05], [3.88, 2.53, 52.22], [3.88, 6.2, 51.71], [1.81, 8.73, 51.62], [1.81, 4.31, 50.08], [3.88, 10.67, 50.0], [3.88, 6.95, 49.48], [1.81, 10.07, 48.71], [1.81, 7.74, 48.73], [3.88, 4.99, 47.82], [3.88, 2.66, 47.84], [1.81, 5.78, 47.07], [1.81, 2.05, 46.54], [3.88, 8.42, 46.46], [3.88, 3.97, 44.89], [1.81, 6.5, 44.81], [1.81, 10.22, 44.29], [3.87, 7.11, 43.52], [3.88, 9.44, 43.54], [1.81, 3.29, 42.63], [1.81, 5.62, 42.65], [3.88, 2.5, 41.87], [3.88, 6.23, 41.35], [1.81, 8.75, 41.27], [1.81, 4.31, 39.7], [3.88, 10.67, 39.62], [3.88, 6.95, 39.1], [1.81, 10.07, 38.33], [1.81, 7.74, 38.35], [3.88, 4.99, 37.44], [3.88, 2.66, 37.46], [1.81, 5.57, 36.53], [1.83, 2.05, 36.22], [3.87, 8.32, 36.2], [3.92, 3.75, 34.37], [1.93, 6.41, 34.36], [1.75, 9.99, 34.18], [4.05, 7.07, 33.2], [3.85, 9.43, 33.37], [1.84, 3.41, 31.99], [2.19, 5.7, 32.13], [0.18, 4.5, 30.98], [1.81, 10.89, 56.77], [3.88, 17.55, 56.65], [3.88, 12.82, 55.35], [1.81, 15.37, 55.24], [1.81, 1.42, 54.56], [3.88, 15.96, 53.88], [3.88, 0.51, 53.81], [1.81, 12.2, 53.01], [1.82, 14.56, 53.05], [3.88, 11.42, 52.22], [3.88, 15.09, 51.71], [1.81, 17.62, 51.62], [1.81, 13.2, 50.08], [3.88, 1.78, 50.0], [3.88, 15.84, 49.48], [1.81, 1.17, 48.71], [1.81, 16.63, 48.73], [3.88, 13.88, 47.82], [3.88, 11.55, 47.84], [1.81, 14.68, 47.07], [1.81, 10.94, 46.54], [3.88, 17.31, 46.46], [3.88, 12.86, 44.89], [1.81, 15.39, 44.81], [1.81, 1.33, 44.29], [3.87, 16.0, 43.52], [3.88, 0.54, 43.54], [1.81, 12.18, 42.63], [1.81, 14.51, 42.65], [3.88, 11.39, 41.87], [3.88, 15.12, 41.35], [1.81, 17.65, 41.27], [1.81, 13.2, 39.7], [3.88, 1.78, 39.62], [3.88, 15.84, 39.1], [1.81, 1.17, 38.33], [1.81, 16.63, 38.35], [3.88, 13.88, 37.44], [3.88, 11.55, 37.46], [1.8, 14.67, 36.65], [1.77, 10.96, 36.23], [3.87, 17.4, 36.08], [3.75, 12.83, 34.48], [1.78, 15.44, 34.44], [1.82, 1.29, 32.8], [3.85, 16.0, 33.31], [3.89, 0.47, 32.92], [1.49, 12.63, 32.07], [1.84, 14.83, 32.22], [2.69, 10.76, 32.05]], "relaxed_positions_A": [[2.06, 2.57, 7.99], [4.12, 1.47, 7.23], [0.0, 0.03, 9.46], [2.06, 4.35, 9.65], [2.07, 2.94, 11.7], [0.0, 1.56, 11.63], [0.0, 0.0, 13.73], [2.06, 4.33, 13.73], [2.06, 2.96, 15.8], [0.0, 1.6, 15.8], [0.0, 0.0, 17.86], [2.06, 4.33, 17.86], [2.06, 2.96, 19.92], [0.0, 1.6, 19.92], [0.0, 0.0, 21.99], [2.06, 4.33, 21.99], [2.06, 2.96, 24.05], [0.0, 1.6, 24.05], [0.0, 0.13, 26.27], [2.09, 4.27, 26.08], [2.12, 3.23, 28.34], [0.05, 1.79, 28.44], [-0.0, 17.75, 30.34], [2.61, 5.35, 29.67], [2.06, 8.5, 7.99], [4.12, 7.4, 7.23], [0.0, 5.96, 9.46], [2.06, 10.27, 9.65], [2.07, 8.87, 11.7], [0.0, 7.49, 11.63], [0.0, 5.93, 13.73], [2.06, 10.26, 13.73], [2.06, 8.89, 15.8], [0.0, 7.53, 15.8], [0.0, 5.93, 17.86], [2.06, 10.26, 17.86], [2.06, 8.89, 19.92], [0.0, 7.53, 19.92], [0.0, 5.93, 21.99], [2.06, 10.26, 21.99], [2.06, 8.89, 24.05], [0.0, 7.53, 24.05], [0.03, 5.83, 26.03], [2.0, 10.3, 26.02], [2.04, 8.73, 27.86], [4.01, 7.32, 28.17], [0.69, 7.54, 30.82], [2.0, 9.89, 29.97], [2.06, 14.43, 7.99], [4.12, 13.33, 7.23], [0.0, 11.89, 9.46], [2.06, 16.2, 9.65], [2.07, 14.8, 11.7], [0.0, 13.42, 11.63], [0.0, 11.86, 13.73], [2.06, 16.19, 13.73], [2.06, 14.82, 15.8], [0.0, 13.46, 15.8], [0.0, 11.86, 17.86], [2.06, 16.19, 17.86], [2.06, 14.82, 19.92], [0.0, 13.46, 19.92], [0.0, 11.86, 21.99], [2.06, 16.19, 21.99], [2.06, 14.82, 24.05], [0.0, 13.46, 24.05], [4.07, 11.91, 26.16], [2.06, 16.26, 26.15], [1.99, 14.9, 28.22], [4.04, 13.5, 28.24], [0.08, 11.66, 30.09], [2.06, 16.15, 30.32], [1.85, 2.01, 56.82], [3.92, 8.67, 56.69], [3.91, 3.93, 55.39], [1.85, 6.49, 55.28], [1.85, 10.33, 54.6], [3.91, 7.08, 53.92], [3.91, 9.41, 53.86], [1.85, 3.32, 53.05], [1.85, 5.67, 53.09], [3.91, 2.54, 52.26], [3.91, 6.21, 51.75], [1.85, 8.74, 51.67], [1.85, 4.32, 50.12], [3.91, 10.68, 50.05], [3.91, 6.96, 49.52], [1.85, 10.08, 48.75], [1.84, 7.75, 48.77], [3.91, 5.0, 47.86], [3.91, 2.67, 47.88], [1.85, 5.8, 47.11], [1.84, 2.06, 46.59], [3.91, 8.43, 46.5], [3.91, 3.98, 44.94], [1.84, 6.51, 44.86], [1.84, 10.24, 44.33], [3.91, 7.12, 43.56], [3.91, 9.45, 43.58], [1.84, 3.3, 42.67], [1.84, 5.63, 42.69], [3.91, 2.51, 41.92], [3.91, 6.24, 41.39], [1.84, 8.76, 41.32], [1.85, 4.32, 39.74], [3.91, 10.68, 39.67], [3.91, 6.96, 39.14], [1.85, 10.08, 38.37], [1.84, 7.75, 38.39], [3.91, 5.0, 37.48], [3.91, 2.67, 37.5], [1.85, 5.54, 36.56], [1.86, 2.09, 36.26], [3.9, 8.31, 36.24], [3.95, 3.74, 34.39], [1.93, 6.4, 34.39], [1.78, 9.99, 34.24], [4.04, 7.06, 33.21], [3.89, 9.44, 33.41], [1.87, 3.44, 31.97], [2.18, 5.73, 32.16], [0.22, 4.51, 30.97], [1.85, 10.9, 56.82], [3.92, 17.56, 56.69], [3.91, 12.83, 55.39], [1.85, 15.38, 55.28], [1.85, 1.44, 54.6], [3.91, 15.97, 53.92], [3.91, 0.52, 53.86], [1.85, 12.22, 53.05], [1.85, 14.57, 53.09], [3.91, 11.44, 52.26], [3.91, 15.1, 51.75], [1.85, 17.63, 51.67], [1.85, 13.22, 50.12], [3.91, 1.79, 50.05], [3.91, 15.86, 49.52], [1.85, 1.19, 48.75], [1.84, 16.64, 48.77], [3.91, 13.89, 47.86], [3.91, 11.57, 47.88], [1.85, 14.69, 47.11], [1.84, 10.95, 46.59], [3.91, 17.33, 46.5], [3.91, 12.87, 44.94], [1.84, 15.4, 44.86], [1.84, 1.34, 44.33], [3.91, 16.01, 43.56], [3.91, 0.55, 43.58], [1.84, 12.2, 42.67], [1.84, 14.53, 42.69], [3.91, 11.4, 41.92], [3.91, 15.13, 41.39], [1.84, 17.66, 41.32], [1.85, 13.22, 39.74], [3.91, 1.79, 39.67], [3.91, 15.86, 39.14], [1.85, 1.19, 38.37], [1.84, 16.64, 38.39], [3.91, 13.89, 37.48], [3.91, 11.57, 37.5], [1.84, 14.7, 36.68], [1.81, 10.99, 36.28], [3.91, 17.42, 36.12], [3.8, 12.82, 34.5], [1.81, 15.44, 34.45], [1.86, 1.28, 32.65], [3.87, 16.04, 33.35], [3.93, 0.51, 32.93], [1.54, 12.63, 32.06], [1.86, 14.85, 32.24], [2.68, 10.72, 32.09]], "largest_force_eV_per_A": 0.033}, "notes_on_the_results": {"warnings": ["Alone, the slab of BaCu₂S₂ has states deep in its gap, as a face that isn't fully reconstructed does. Its bare levels, the dipole and the work may therefore be far from a real surface's, and so may the line-up where the crystals hardly bond.", "In r²SCAN's narrower gaps the two crystals' bands overlap, so charge that passes between them may make the offsets too small.", "The joined cell has rearranged, moving an atom of In in InGaAs₂ by 1.8 Å and an atom of Cu in BaCu₂S₂ by 2.1 Å, and another search could end elsewhere.", "The crystals have begun to react or mix, and the values include that. These atoms have lost at least half of their shortest bonds to their own crystal, and are bonded to the other: 1 S of BaCu₂S₂ (from Cu to In).", "Alone, the slab of BaCu₂S₂ has rearranged, moving an atom of Cu by 1.8 Å. Its bare levels are that slab's, and the work is measured against it."]}, "run_times": ["structure search with the learned potential PET-MAD and D3 (172 atoms): 654 s on 16 vCPUs (AMD EPYC).", "r²SCAN+rVV10 potentials and edges of a bulk crystal in our DFT code, 2 runs (4 to 20 atoms): 6 to 8 s each on 16 vCPUs (AMD EPYC).", "HSE06 band edges of a bulk crystal in our DFT code (4 atoms): 7 s on 16 vCPUs (AMD EPYC).", "HSE06 band edges of a bulk crystal in our DFT code (20 atoms): 9 s on 60 vCPUs (AMD EPYC).", "r²SCAN+rVV10 relaxation of a slab in our DFT code, 7 runs (72 to 172 atoms): 55 to 1,051 s each on 16 vCPUs (AMD EPYC, Intel Xeon).", "r²SCAN+rVV10 single point of a slab in our DFT code, 7 runs (72 to 172 atoms): 93 to 1,124 s each on 16 vCPUs (AMD EPYC, Intel Xeon)."]}